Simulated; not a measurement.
{"material": "amorphous Si₉₃Al₇ oxynitride with 6% N", "family": "silicate, aluminate and oxynitride glasses", "design": {"Al": 7, "Mg": 0, "Sr": 0, "La": 0, "Y": 0, "Sc": 0, "Ta": 0, "Ti": 0, "nitrogen": 6}, "nominal_atomic_percent": {"Si": 31.98, "Al": 2.41, "O": 61.67, "N": 3.94}, "method": "One small cell of this glass, which a learned potential quenched from the melt. r²SCAN in the DFT code relaxed the atoms without spin, in a cell whose volume the potential had set, and HSE06 was run on the result. A gap lies between a cell's highest filled and lowest empty levels at Γ, so tail and defect states count. The formation energy is from the elements' crystals and O₂ and N₂ molecules, with no correction. The quench is many orders of magnitude faster than any real melt's, and the glass has no hydrogen or pores, so a deposited film may be denser or lighter. This composition may crystallise, unmix or lose nitrogen when it is really melted.", "check_against_measurements": "None of these values has been checked against measurements.", "atoms_in_the_cell": {"Al": 1, "N": 3, "O": 49, "Si": 26}, "shows_crystalline_order": false, "formation_energy_ev_per_atom": -2.773, "r2scan_gap_ev": 5.06, "hse06_gap_ev": 6.06, "relaxation": {"converged": true, "steps": 7, "energy_change_ev": -0.061, "largest_force_left_ev_per_angstrom": 0.021}, "structure_from_the_learned_potential": {"cubic_cell_side_angstrom": 10.504, "positions_angstrom": {"Al": [[3.148, 9.206, 7.238]], "N": [[3.584, 5.71, 10.414], [1.679, 9.266, 1.155], [1.375, 7.944, 3.762]], "O": [[5.453, 8.907, 9.724], [7.147, 9.367, 1.167], [0.393, 0.592, 7.318], [7.714, 7.638, 9.651], [7.375, 8.379, 6.093], [3.592, 7.409, 2.086], [6.555, 10.336, 7.883], [5.884, 7.006, 0.917], [6.155, 0.163, 5.576], [2.707, 3.831, 8.545], [6.822, 4.831, 6.481], [9.133, 2.796, 0.536], [5.54, 2.407, 2.0], [4.253, 3.146, 10.449], [6.378, 2.4, 7.188], [8.841, 4.307, 5.101], [7.609, 3.765, 9.015], [5.502, 0.953, 10.191], [0.022, 10.316, 4.882], [6.595, 3.969, 3.842], [10.236, 7.844, 10.297], [0.042, 2.69, 8.765], [1.907, 1.509, 9.552], [9.78, 7.045, 7.999], [5.211, 4.545, 8.414], [7.931, 8.99, 3.634], [1.323, 6.049, 9.046], [2.427, 9.636, 5.751], [8.544, 0.924, 2.368], [7.164, 4.317, 1.158], [1.865, 8.378, 8.099], [9.915, 3.164, 2.974], [1.364, 6.514, 1.322], [7.3, 6.422, 4.375], [2.156, 0.074, 3.392], [9.682, 9.282, 1.733], [4.732, 8.499, 6.718], [4.861, 5.025, 2.224], [1.214, 6.617, 6.303], [1.364, 4.099, 0.206], [3.361, 1.038, 1.325], [3.881, 10.464, 8.243], [8.561, 1.077, 6.296], [0.599, 5.149, 4.281], [9.107, 5.453, 10.214], [0.647, 1.317, 1.599], [0.154, 2.489, 5.367], [9.608, 7.355, 4.974], [10.312, 10.444, 9.831]], "Si": [[6.582, 8.227, 0.15], [4.64, 1.836, 0.766], [9.169, 6.935, 9.516], [7.359, 4.896, 4.943], [7.009, 1.034, 6.676], [8.272, 4.072, 10.485], [6.084, 9.251, 6.441], [1.483, 9.587, 4.492], [6.064, 3.928, 2.3], [9.686, 2.016, 1.86], [10.196, 3.778, 4.435], [1.974, 0.349, 1.816], [0.942, 7.087, 7.849], [10.176, 1.02, 5.926], [1.85, 5.668, 0.021], [4.473, 6.294, 1.278], [0.479, 1.06, 8.852], [2.004, 7.811, 2.121], [0.119, 9.253, 0.422], [1.514, 3.119, 9.41], [8.093, 7.802, 4.731], [8.273, 9.801, 2.266], [5.233, 10.344, 9.057], [3.995, 4.346, 9.428], [6.556, 3.917, 7.79], [0.6, 6.728, 4.793]]}}, "structure_relaxed_by_dft": {"cubic_cell_side_angstrom": 10.504, "positions_angstrom": {"Al": [[3.155, 9.174, 7.243]], "N": [[3.571, 5.718, 10.411], [1.686, 9.268, 1.165], [1.372, 7.944, 3.769]], "O": [[5.45, 8.884, 9.723], [7.113, 9.366, 1.189], [0.415, 0.598, 7.33], [7.741, 7.661, 9.682], [7.39, 8.377, 6.092], [3.591, 7.405, 2.098], [6.538, 10.324, 7.87], [5.885, 6.987, 0.907], [6.189, 0.161, 5.566], [2.703, 3.852, 8.536], [6.797, 4.814, 6.454], [9.131, 2.812, 0.548], [5.55, 2.405, 1.988], [4.244, 3.15, 10.446], [6.373, 2.387, 7.201], [8.839, 4.337, 5.099], [7.625, 3.777, 8.993], [5.483, 0.941, 10.202], [0.036, 10.341, 4.891], [6.622, 3.971, 3.804], [10.281, 7.857, 10.265], [0.062, 2.702, 8.764], [1.923, 1.527, 9.551], [9.769, 7.058, 7.992], [5.227, 4.55, 8.427], [7.944, 8.986, 3.627], [1.278, 6.02, 9.048], [2.413, 9.6, 5.767], [8.528, 0.917, 2.346], [7.144, 4.327, 1.118], [1.878, 8.347, 8.121], [9.896, 3.149, 2.994], [1.354, 6.517, 1.32], [7.274, 6.43, 4.369], [2.17, 0.063, 3.408], [9.659, 9.268, 1.696], [4.751, 8.504, 6.702], [4.859, 5.019, 2.206], [1.21, 6.631, 6.304], [1.369, 4.093, 0.213], [3.352, 1.054, 1.348], [3.873, 10.434, 8.26], [8.573, 1.097, 6.319], [0.612, 5.138, 4.283], [9.107, 5.469, 10.206], [0.628, 1.287, 1.621], [0.151, 2.508, 5.392], [9.6, 7.327, 4.959], [10.329, 10.458, 9.827]], "Si": [[6.581, 8.223, 0.16], [4.632, 1.841, 0.768], [9.186, 6.953, 9.515], [7.349, 4.9, 4.922], [7.011, 1.031, 6.676], [8.275, 4.084, 10.47], [6.093, 9.257, 6.436], [1.484, 9.585, 4.503], [6.06, 3.931, 2.276], [9.678, 2.012, 1.871], [10.194, 3.781, 4.447], [1.978, 0.35, 1.838], [0.931, 7.082, 7.853], [10.19, 1.034, 5.944], [1.839, 5.67, 0.022], [4.467, 6.297, 1.277], [0.494, 1.08, 8.863], [1.999, 7.802, 2.129], [0.136, 9.261, 0.415], [1.524, 3.135, 9.408], [8.086, 7.798, 4.729], [8.267, 9.798, 2.255], [5.22, 10.331, 9.068], [3.988, 4.357, 9.421], [6.555, 3.913, 7.778], [0.6, 6.716, 4.797]]}}, "run_times": ["a learned potential's quench at 7 K/ps in LAMMPS, 4 melts to a run, 4 runs (399 to 401 atoms): 2,373 to 4,069 s each on 4 vCPUs (AMD EPYC).", "a learned potential's quench of 6 small cells in LAMMPS (79 atoms): 248 s on 4 vCPUs (AMD EPYC).", "r²SCAN relaxation, 6 runs (79 to 81 atoms): 26 to 61 s each on 16 vCPUs (Intel Xeon).", "r²SCAN single point, 6 runs (79 to 81 atoms): 6 to 21 s each on 16 vCPUs (Intel Xeon).", "HSE06 single point, 6 runs (79 to 81 atoms): 19 to 31 s each on 16 vCPUs (AMD EPYC, Intel Xeon)."]}